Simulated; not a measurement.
{"property": "nucleation of a metal on a surface: a small cluster, flat against heaped", "metal": "Nb", "atoms": 4, "substrate": "monolayer 1T-PtSe₂", "series": ["Nb clusters on monolayer 1T-PtSe₂, by the number of atoms", "Clusters of 4 atoms on monolayer 1T-PtSe₂, by the metal", "Clusters of 4 Nb atoms, by the substrate"], "slab": "It's one free-standing layer. Its cell has 48 atoms.", "method": "Plane-wave PAW DFT, with a dipole correction, a 2×2 k-mesh and 0.03 eV of Gaussian smearing, from which the energies are extrapolated to none. r²SCAN+rVV10 (cutoff 570 eV) chose the structures. PBEsol (420 eV) and rev-vdW-DF2 (420 eV) relaxed those again wherever they give a value, with no wider search. Each of these has its own lattice constant. HSE06+D3(BJ) (420 eV) gives single points on r²SCAN+rVV10's structures. In the DFT code each final energy had a search for lower electronic states with collinear spins, which doesn't try every magnetic order. There is no spin–orbit, zero-point or thermal term, and no vibrations were calculated. The free atom is in each method's lowest state, which needn't be the real atom's.", "search": "The learned potentials PET-MAD-S v1.6.0 and PET-OMat-S v1.0.0 (with D3) and a third one relaxed 450 random, grown and altered starts, and any that split or came within 4.3 Å of its periodic image was dropped. r²SCAN+rVV10 at 450 eV on a 1×1 k-mesh shifted off Γ began to relax 21 of their low structures, and went on with 8, of which 4 had the full settings. A potential also chose some of the relaxations' steps, but every structure here ends on DFT's own forces (at most 0.06 eV/Å, or 0.08 in the other relaxed methods).", "definitions": "A cluster is heaped if an atom sits on top of others, or stands over 1.2 Å above one and clearly further from the slab, so an upright one counts. Any other is called flat, and can be tilted, puckered or even three-dimensional. Either may be a saddle. One under which a bond of the slab has parted counts apart, as reacted. Reactions, alloying and defects weren't searched for. But for their difference, the energies are of the lower of flat and heaped, and a positive binding is a gain.", "known_errors": "This method missed our own marks against measurements. In r²SCAN+rVV10, dimers' binding on metals had a median error of 47% (0.09 eV; always guessing the measured median gives 34%), too strong in 6 of 14, with the right sign in 10 of 11 changes over 0.1 eV. Lone atoms' binding, nearly all on metals, had a median error of 26% (0.53 eV; always guessing the measured median gives 15%), too strong in 21 of 26, with the right sign in 48 of 62 changes over 0.1 eV. Whether the flat cluster of six is the lower gave the observed wetting in 50 of 59 pairs, and wrongly said 'wets' in 9 and 'does not wet' in 0, while guessing that metals alone are wetted gets 50. No nitride, silica or passivated face was among these. A search of twice the effort from another seed, on 25 random pairs of this sort, ended over 0.1 eV lower for 8 of 129 structures and as much higher for 1 (by at most 1.2 eV, or 11% of that one's binding against free atoms). It found 6 forms that the first hadn't, and missed 3. With a denser mesh (and a metal one layer thicker) or a wider sheet, the binding per atom of 12 clusters of four against free atoms moved by at most 0.09 eV (2%). Heaped less flat moved by at most 0.11 eV (10% of its mean size), but for one case whose new search missed the lowest heap, by 2.0 eV.", "doubts": ["Some of these results are doubtful; see the notes after them."], "note": "Its flat form's atoms differ in height by 0.9 Å, so that form isn't a level layer.", "structures_in_r²SCAN+rVV10": {"surface_cell_ang": [[14.74, 0.0], [7.37, 12.76]], "flat": {"shape": "planar", "raised_atoms": 0, "distances_between_neighbours_ang": [2.61, 2.61, 2.68, 2.68, 2.84], "each_atom's_nearest_in_the_slab_ang": ["Se 2.56, Se 2.64, Se 2.69, Pt 2.83", "Se 2.50, Se 2.78, Se 2.78", "Se 2.48, Se 2.48", "Se 2.56, Se 2.64, Se 2.69, Pt 2.83"], "heights_over_the_clean_slab's_highest_atom_but_H_ang": [1.04, 1.2, 1.98, 1.04], "largest_move_of_a_slab_atom_but_H_ang": 0.89, "bader_charge_e": 2.88, "atoms'_Hirshfeld_moments_muB": [-0.3, -1.2, -0.1, -0.3], "moment_of_the_cell_muB": -3.0, "work_function_eV": 4.16, "binding_within_the_cluster_lifted_off_and_frozen_eV": 9.75, "binding_of_that_frozen_cluster_to_the_slab_eV": 7.43, "distance_to_its_periodic_image_ang": 11.3, "atoms_from_its_middle_ang": ["Nb -0.77 -1.19 -0.27", "Nb 1.90 -1.10 -0.12", "Nb -1.78 1.03 0.66", "Nb 0.65 1.27 -0.27"], "nearest_slab_atoms_ang": ["Se -1.25 3.04 -0.69", "Se -3.26 -0.43 -0.69", "Se 0.72 -0.41 -2.21", "Se -1.12 -3.49 -1.63", "Se 2.46 2.71 -1.63", "Se 2.48 -3.56 -1.29", "Se 4.32 -0.37 -1.29", "Pt -1.27 -1.45 -3.05", "Pt 0.62 1.82 -3.05", "Pt 2.77 -1.60 -2.91", "Pt -3.04 1.75 -2.19"]}, "heaped": {"shape": "three-dimensional", "raised_atoms": 1, "distances_between_neighbours_ang": [2.46, 2.52, 2.52, 2.98, 2.99, 3.05], "each_atom's_nearest_in_the_slab_ang": ["Se 2.49, Se 2.66, Se 2.68", "Se 2.50, Se 2.71, Se 2.71", "Se 3.59", "Se 2.49, Se 2.65, Se 2.68"], "heights_over_the_clean_slab's_highest_atom_but_H_ang": [1.46, 1.47, 3.27, 1.46], "largest_move_of_a_slab_atom_but_H_ang": 0.33, "bader_charge_e": 2.22, "atoms'_Hirshfeld_moments_muB": [0.8, -0.7, 0.0, 0.8], "moment_of_the_cell_muB": 1.5, "work_function_eV": 4.03, "binding_within_the_cluster_lifted_off_and_frozen_eV": 10.35, "binding_of_that_frozen_cluster_to_the_slab_eV": 6.92, "distance_to_its_periodic_image_ang": 11.7, "atoms_from_its_middle_ang": ["Nb -1.52 -0.86 -0.45", "Nb 0.00 1.70 -0.44", "Nb 0.00 0.02 1.35", "Nb 1.52 -0.86 -0.45"], "nearest_slab_atoms_ang": ["Se 0.00 -0.03 -2.24", "Se 3.61 0.00 -1.86", "Se -3.61 0.00 -1.85", "Se 1.83 -3.10 -1.89", "Se -1.83 -3.10 -1.89", "Se -1.79 3.15 -1.88", "Se 1.79 3.15 -1.88", "Pt 0.00 2.21 -3.42", "Pt 1.90 -1.09 -3.45", "Pt -1.91 -1.09 -3.45"]}, "reacted": {"shape": "three-dimensional", "distances_between_neighbours_ang": [2.68, 2.69, 2.7, 2.98, 3.06, 3.37], "each_atom's_nearest_in_the_slab_ang": ["Se 2.49, Se 2.56, Se 2.56, Pt 2.74, Pt 2.79, Se 2.82", "Se 2.53, Se 2.60, Se 2.62, Pt 2.77, Pt 2.86", "Se 2.47, Se 2.54, Pt 2.59, Se 2.66, Pt 2.75", "Se 2.56, Se 2.57, Se 2.67, Se 2.76, Se 2.83, Pt 2.93"], "heights_over_the_clean_slab's_highest_atom_but_H_ang": [0.0, -1.86, 0.24, 0.14], "slab_bonds_parted": {"Pt–Se": 9}, "largest_move_of_a_slab_atom_but_H_ang": 2.01, "bader_charge_e": 5.2, "atoms'_Hirshfeld_moments_muB": [0.0, 0.0, 0.0, 0.0], "moment_of_the_cell_muB": 0.0, "highest_filled_and_lowest_empty_level_on_the_mesh_from_the_vacuum_eV": [-4.97, -4.74], "distance_to_its_periodic_image_ang": 11.4, "atoms_from_its_middle_ang": ["Nb -1.56 1.09 0.37", "Nb 0.04 0.01 -1.49", "Nb -0.24 -1.66 0.61", "Nb 1.76 0.56 0.51"], "nearest_slab_atoms_ang": ["Se -2.06 -3.30 0.31", "Se -0.27 0.33 2.36", "Se 1.94 1.57 -2.13", "Se 2.11 -1.87 1.56", "Se -4.03 0.53 0.73", "Se 2.14 3.02 1.10", "Se -1.85 3.64 0.46", "Se 4.30 0.37 0.80", "Pt 1.83 -2.12 -0.88", "Se 0.32 -2.18 -2.87", "Se -2.26 0.92 -2.36", "Pt -2.42 -1.14 -0.97", "Pt 0.35 2.84 -0.66", "Pt -3.76 2.43 -0.90", "Pt 3.86 2.35 -0.62", "Pt -0.13 -4.06 -1.27"]}}, "states_in_HSE06+D3(BJ)": {"flat": {"moment_of_the_cell_muB": -4.0, "highest_filled_and_lowest_empty_level_on_the_mesh_from_the_vacuum_eV": [-4.2, -3.9]}, "heaped": {"moment_of_the_cell_muB": 1.5, "work_function_eV": 3.89}, "clean slab": {"band_edges_from_the_vacuum_on_a_3x3_mesh_through_Gamma_eV": [-6.08, -4.12]}}, "lone_adatom": {"binding_against_the_free_atom_eV": {"r²SCAN+rVV10": 5.96, "PBEsol": 6.67, "rev-vdW-DF2": 6.54, "HSE06+D3(BJ)": 6.19}, "in_r²SCAN+rVV10": {"each_atom's_nearest_in_the_slab_ang": ["Pt 2.45, Se 2.48, Se 2.52, Se 2.60, Se 2.62"], "heights_over_the_clean_slab's_highest_atom_but_H_ang": [-0.94], "slab_bonds_parted": {"Pt–Se": 3}, "largest_move_of_a_slab_atom_but_H_ang": 1.97, "bader_charge_e": 1.67, "atoms'_Hirshfeld_moments_muB": [0.7], "moment_of_the_cell_muB": 1.0, "highest_filled_and_lowest_empty_level_on_the_mesh_from_the_vacuum_eV": [-5.0, -4.76]}}, "free_atom's_unpaired_electrons": {"r²SCAN+rVV10": 5.0, "PBEsol": 5.0, "rev-vdW-DF2": 5.0, "HSE06+D3(BJ)": 5.0}, "bulk_metal_cohesive_energy_eV": {"r²SCAN+rVV10": 6.76, "PBEsol": 7.7, "rev-vdW-DF2": 7.34}, "clean_slab_in_r²SCAN+rVV10": {"band_edges_from_the_vacuum_on_a_3x3_mesh_through_Gamma_eV": [-5.95, -4.36]}, "other_runs": "Those of the lone adatom, the clean slab and the other references are in this pair's record of two atoms, and each smaller cluster's in its own.", "notes_on_the_results": {"doubts": ["The lone adatom lies 0.9 Å below the slab's highest atom but H, and so in the surface or a hollow of it.", "The lone adatom has reacted with the surface and this cluster hasn't, so its bindings against lone adatoms include the cost of undoing that, and don't say how atoms bind when they meet on the intact surface.", "With 2 Nb, a flat structure that was about 0.6 eV lower on the rough settings didn't keep that form as it was relaxed further. So the flat one that is left lies high, and the energies that would rest on it are left out.", "With 4 Nb, a heaped structure that was about 0.9 eV lower on the rough settings didn't keep that form as it was relaxed further. So the heaped one that is left lies high, and the energies that would rest on it are left out.", "No structure on an intact surface was found with 1 Nb, so the energies use the reacted one, and include its reaction.", "With 2, 3 and 4 Nb a reacted structure lies lower in r²SCAN+rVV10, so the intact ones that the energies use are only metastable.", "The program questioned the state or energy of the free atom in PBEsol (fractionally_occupied_shell) and the free atom in rev-vdW-DF2 (fractionally_occupied_shell)."]}, "run_times": ["relaxations with a learned potential, and not DFT, 5 runs (52 atoms): 1 to 8 s each on one shared H100.", "search for a cluster's structures on the learned potential PET-MAD-S v1.6.0 (52 atoms): 217 s on 8 vCPUs (AMD EPYC).", "search for a cluster's structures on the learned potential PET-OMat-S v1.0.0 (52 atoms): 219 s on 8 vCPUs (Intel Xeon).", "r²SCAN+rVV10 points of a first look at a cluster, in the DFT code, 8 runs (52 atoms): 15 to 23 s each on one H100.", "r²SCAN+rVV10 points of a first look at a cluster (first steps chosen on PET-MAD-S v1.6.0, corrected to them), in the DFT code, 7 runs (52 atoms): 23 to 36 s each on one H100.", "r²SCAN+rVV10 points of a first look at a cluster (first steps chosen on PET-OMat-S v1.0.0, corrected to them), in the DFT code, 6 runs (52 atoms): 22 to 26 s each on one H100.", "r²SCAN+rVV10 points that relax a cluster, in the DFT code, 5 runs (52 atoms): 17 to 78 s each on one H100.", "r²SCAN+rVV10 points that relax a cluster (first steps chosen on PET-MAD-S v1.6.0, corrected to them), in the DFT code, 3 runs (52 atoms): 22 to 80 s each on one H100.", "r²SCAN+rVV10 points that relax a cluster, with the search for lower states (first steps chosen on PET-MAD-S v1.6.0, corrected to them), in the DFT code, 2 runs (52 atoms): 60 to 219 s each on one H100.", "r²SCAN+rVV10 points that relax a cluster, with the search for lower states, in the DFT code, 2 runs (52 atoms): 39 to 113 s each on one H100.", "PBEsol points that relax a cluster, with the search for lower states (first steps chosen on PET-MAD-S v1.6.0, corrected to them), in the DFT code, 2 runs (52 atoms): 31 to 38 s each on one H100.", "rev-vdW-DF2 points that relax a cluster, with the search for lower states (first steps chosen on PET-MAD-S v1.6.0, corrected to them), in the DFT code, 2 runs (52 atoms): 35 to 39 s each on one H100.", "HSE06+D3(BJ) single point of a cluster on its slab, with the search for lower states, in the DFT code, 2 runs (52 atoms): 90 to 157 s each on one H100.", "r²SCAN+rVV10 single points of a cluster lifted off its slab, with the search for lower states, in the DFT code, 2 runs (4 atoms): 18 to 20 s each on one H100."]}